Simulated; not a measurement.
{"series": "Ordered monolayers: R = 1H,1H,2H,2H-perfluorodecyl; bare α-Al₂O₃(1-102); 2.05 molecules per nm²", "what_changes": "the head", "about": "These values are gathered from the members' own records, and the series may have further members that aren't given here. A pair of members is compared in the methods that have both. The methods disagree on it if two put it in opposite orders, each by more than any stated margin, and it's otherwise too close to tell if one is within that margin. Signs are counted likewise. A percentage is null where the mean size is within the margin. Agreement between methods doesn't show that they're right.", "quantities": [{"quantity": "the energy of the equation, per molecule, in eV", "methods_and_checks": ["Plane-wave PAW DFT in VASP 6.6.1, at 0 K with no vibrations. rev-vdW-DF2 relaxed the structures, and r²SCAN+rVV10, optB88-vdW and BEEF-vdW are single points on those. These calculations missed our marks against measured monolayers, as their changes of work function are off by 69 to 87%, mostly too negative, and their energies are unchecked. A second, harder search of 55 random layers found a packing over 0.1 eV lower for 3 of them, by up to 0.3 eV (16%). It moved their changes of work function, which depend strongly on the packing, by about 0.14 eV (12%) on average, and by up to 1.6 eV."], "members": [{"member": "R–COOH → RCOO* + H*", "rev-vdW-DF2": -3.67, "r²SCAN+rVV10": -4.15, "optB88-vdW": -4.31, "BEEF-vdW": -3.3}, {"member": "R–NH₂ → RNH₂*", "rev-vdW-DF2": -2.52, "r²SCAN+rVV10": -2.84, "optB88-vdW": -3.03, "BEEF-vdW": -2.25}, {"member": "R–OH → RO* + H*", "rev-vdW-DF2": -2.66, "r²SCAN+rVV10": -3.01, "optB88-vdW": -3.2, "BEEF-vdW": -2.32}, {"member": "R–PO(OH)₂ → RPO₃H* + H*", "rev-vdW-DF2": -4.6, "r²SCAN+rVV10": -5.05, "optB88-vdW": -5.17, "BEEF-vdW": -4.31}, {"member": "R–SH → RS* + H*", "rev-vdW-DF2": -2.25, "r²SCAN+rVV10": -2.57, "optB88-vdW": -2.74, "BEEF-vdW": -1.91}, {"member": "R–SO₃H → RSO₃* + H*", "rev-vdW-DF2": -4.02, "r²SCAN+rVV10": -4.49, "optB88-vdW": -4.62, "BEEF-vdW": -3.67}], "agreement": {"margin": 0.1, "all methods": {"on_each_member's_sign": {"agree": 6, "disagree": 0}, "on_each_pair's_order": {"agree": 14, "disagree": 0, "too_close_to_tell": 1}}, "r²SCAN+rVV10 against rev-vdW-DF2": {"on_each_member's_sign": {"agree": 6, "disagree": 0}, "on_each_pair's_order": {"agree": 15, "disagree": 0}, "mean_difference": -0.398, "mean_absolute_difference_as_percent_of_the_mean_size": 12.1, "mean_absolute_difference_in_changes_between_members_as_percent_of_their_mean_size": 7.8}, "optB88-vdW against rev-vdW-DF2": {"on_each_member's_sign": {"agree": 6, "disagree": 0}, "on_each_pair's_order": {"agree": 15, "disagree": 0}, "mean_difference": -0.558, "mean_absolute_difference_as_percent_of_the_mean_size": 17.0, "mean_absolute_difference_in_changes_between_members_as_percent_of_their_mean_size": 6.1}, "BEEF-vdW against rev-vdW-DF2": {"on_each_member's_sign": {"agree": 6, "disagree": 0}, "on_each_pair's_order": {"agree": 14, "disagree": 0, "too_close_to_tell": 1}, "mean_difference": 0.327, "mean_absolute_difference_as_percent_of_the_mean_size": 9.9, "mean_absolute_difference_in_changes_between_members_as_percent_of_their_mean_size": 3.9}}}, {"quantity": "the change of work function, in eV", "methods_and_checks": ["Plane-wave PAW DFT in VASP 6.6.1, at 0 K with no vibrations. rev-vdW-DF2 relaxed the structures, and r²SCAN+rVV10, optB88-vdW and BEEF-vdW are single points on those. These calculations missed our marks against measured monolayers, as their changes of work function are off by 69 to 87%, mostly too negative, and their energies are unchecked. A second, harder search of 55 random layers found a packing over 0.1 eV lower for 3 of them, by up to 0.3 eV (16%). It moved their changes of work function, which depend strongly on the packing, by about 0.14 eV (12%) on average, and by up to 1.6 eV."], "members": [{"member": "R–COOH → RCOO* + H*", "rev-vdW-DF2": -1.11, "r²SCAN+rVV10": -1.09, "optB88-vdW": -1.11, "BEEF-vdW": -1.06}, {"member": "R–NH₂ → RNH₂*", "rev-vdW-DF2": -0.73, "r²SCAN+rVV10": -0.73, "optB88-vdW": -0.74, "BEEF-vdW": -0.71}, {"member": "R–OH → RO* + H*", "rev-vdW-DF2": -0.88, "r²SCAN+rVV10": -0.84, "optB88-vdW": -0.88, "BEEF-vdW": -0.82}, {"member": "R–PO(OH)₂ → RPO₃H* + H*", "rev-vdW-DF2": 0.6, "r²SCAN+rVV10": 0.65, "optB88-vdW": 0.61, "BEEF-vdW": 0.66}, {"member": "R–SH → RS* + H*", "rev-vdW-DF2": 0.01, "r²SCAN+rVV10": 0.06, "optB88-vdW": 0.02, "BEEF-vdW": 0.07}, {"member": "R–SO₃H → RSO₃* + H*", "rev-vdW-DF2": 0.07, "r²SCAN+rVV10": 0.12, "optB88-vdW": 0.06, "BEEF-vdW": 0.12}], "agreement": {"margin": 0.3, "all methods": {"on_each_member's_sign": {"agree": 4, "disagree": 0, "too_close_to_tell": 2}, "on_each_pair's_order": {"agree": 12, "disagree": 0, "too_close_to_tell": 3}}, "r²SCAN+rVV10 against rev-vdW-DF2": {"on_each_member's_sign": {"agree": 4, "disagree": 0, "too_close_to_tell": 2}, "on_each_pair's_order": {"agree": 12, "disagree": 0, "too_close_to_tell": 3}, "mean_difference": 0.035, "mean_absolute_difference_as_percent_of_the_mean_size": 6.2, "mean_absolute_difference_in_changes_between_members_as_percent_of_their_mean_size": 2.9}, "optB88-vdW against rev-vdW-DF2": {"on_each_member's_sign": {"agree": 4, "disagree": 0, "too_close_to_tell": 2}, "on_each_pair's_order": {"agree": 12, "disagree": 0, "too_close_to_tell": 3}, "mean_difference": 0.0, "mean_absolute_difference_as_percent_of_the_mean_size": 1.2, "mean_absolute_difference_in_changes_between_members_as_percent_of_their_mean_size": 1.3}, "BEEF-vdW against rev-vdW-DF2": {"on_each_member's_sign": {"agree": 4, "disagree": 0, "too_close_to_tell": 2}, "on_each_pair's_order": {"agree": 12, "disagree": 0, "too_close_to_tell": 3}, "mean_difference": 0.05, "mean_absolute_difference_as_percent_of_the_mean_size": 8.8, "mean_absolute_difference_in_changes_between_members_as_percent_of_their_mean_size": 2.0}}}]}